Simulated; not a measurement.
{"formula": "BaCm2O4", "space_group": "Pnma", "property": "orbital make-up of the electronic states", "method": {"name": "r²SCAN, with Löwdin's projections of the states", "program": "our DFT code", "known_error": "In our tests on 61 crystals, our DFT code and VASP agreed within 0.05 eV on a centre and 1 point on a share nine times in ten, but another choice of orbitals often changes a share by 10 to 60% of itself, and typically moves a centre by 0.1 eV, or by 0.3 for an early metal's d and 0.7 for a metal's p."}, "notes": ["Our DFT code projects the states on free atoms' orbitals, made orthogonal by Löwdin's method, and our own script averages over energy, so counts and shares are approximate.", "A shell's centre is the mean energy of the middle 80% of its filled states, over all its element's atoms, and its marks are the means around their 10% and 90% points. Its count includes its share of the bonds, so a formally empty shell has one too.", "What a shell has below the lowest energy that is counted, as in the 2s bands of N, O and F, is left out, so its count can be short.", "Energies are from the valence-band top, and states are counted down to −12 eV, or −17 for Ba 5p. A shell may have gaps between its marks, so its centre is a mean and needn't be a level. Weight in a distant band can pull a mark far out, and the centre too.", "In reality the 5f states of Cm are much changed by spin–orbit coupling and by correlation, which are left out, so their figures are only a rough guide.", "The shares of the highest filled and the lowest empty state are means over any states that are degenerate with them. Those within 0.3 eV can differ, since a flatter band nearby can outweigh that state.", "The rest of the states lies in shells that aren't named, such as most elements' outer s, or in no orbital, as between the atoms. Most metals' empty p shells aren't projected on, so their neighbours' counts and shares take in part of that weight.", "The empty d shell of Ba is projected on for the shares, and not for the counts.", "The d shells of Ba and Cm are wide enough to take in part of the neighbours' states, so their weight in the filled states can be too high.", "These states are calculated without spin–orbit coupling, which would split Ba 5p.", "The remaining notes are on the crystal's structure and ground state.", "Nearly all the compounds of Cm from which the hull is built are copies of like elements' compounds, so a missing competing phase is likelier than usual.", "The gap in r²SCAN is typically 20 to 30% too narrow, by our tests.", "With spin–orbit coupling a gap in r²SCAN is usually too narrow, so it needn't be nearer the real one than the gap without.", "r²SCAN can choose the wrong magnetic order, or give one to a crystal that really has none."], "caution": "The crystal's structure or ground state is in some doubt; see the notes after the results.", "values": {"filled_shells": {"Ba 5p": {"electrons_per_atom": 5.9, "centre_eV": -11.96, "lower_mark_eV": -12.3, "upper_mark_eV": -10.9}, "Cm 6d": {"electrons_per_atom": 1.2, "centre_eV": -3.07, "lower_mark_eV": -3.9, "upper_mark_eV": -1.7}, "Cm 5f": {"electrons_per_atom": 7.1, "centre_eV": -1.15, "lower_mark_eV": -2.6, "upper_mark_eV": -0.4}, "O 2p": {"electrons_per_atom": 4.9, "centre_eV": -2.62, "lower_mark_eV": -3.7, "upper_mark_eV": -1.0}}, "shares_within_0.3_eV_of_the_valence_band_top_percent": {"Cm 5f": 61, "O 2p": 34, "Cm 6d": 1, "Ba 5d": 1, "the rest": 2}, "shares_within_0.3_eV_of_the_conduction_band_bottom_percent": {"Ba 5d": 46, "Cm 6d": 35, "Cm 5f": 9, "O 2p": 7, "the rest": 4}, "shares_of_the_highest_filled_state_percent": {"Cm 5f": 60, "O 2p": 36, "Cm 6d": 1, "Ba 5d": 1, "the rest": 2}, "shares_of_the_lowest_empty_state_percent": {"Ba 5d": 50, "Cm 6d": 36, "O 2p": 6, "Cm 5f": 3, "the rest": 5}}, "structure": {"cell": {"a": 10.595, "b": 3.578, "c": 12.412}, "sites": [["Ba", "4c", 0.2491, 0.25, 0.1472], ["Cm", "4c", 0.0803, 0.25, 0.389], ["Cm", "4c", 0.0759, 0.25, 0.8877], ["O", "4c", 0.0702, 0.25, 0.5767], ["O", "4c", 0.2875, 0.25, 0.8304], ["O", "4c", 0.3781, 0.25, 0.5189], ["O", "4c", 0.4847, 0.25, 0.2819]], "relaxed_in": "r²SCAN", "starting_structure": "a guess, made by putting other elements into another crystal's structure, with its cell estimated from like compounds, by learned potentials and a fit to DFT's volumes"}, "ground_state": {"method": "r²SCAN", "program": "our DFT code", "energy_above_hull_meV_per_atom": 0, "magnetic_order": "antiferromagnetic"}, "notes_on_the_results": {"notes": ["The highest energy at which Ba 5p holds most of the states is −11.36 eV, and the next band begins 7.10 eV above that.", "The remaining notes are on the crystal's structure and ground state.", "The ground state's band edges weren't searched for again with spin–orbit coupling, so its gap with that may be too wide."]}, "run_times": {"this_property": ["Our DFT code, r²SCAN single point with density of states, 2 runs (28 atoms, 63 k-points, 480-point k-mesh for the density of states, spin-polarised): 8.3 to 9.7 min each on 16 vCPUs (Intel Xeon).", "Of these, the runs added for the analysis of the shells (methods run: r²SCAN) used 2.2 vCPU-hours.", "Of these, the runs added for the analysis of the band edges (methods run: r²SCAN) used 2.6 vCPU-hours.", "A calculation may also rest on runs that weren't added for it."]}}